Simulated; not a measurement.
{"material": "P6₃/mmc Nb₄AlC₃(0001) on R-3m Bi₂Te₃(0001)", "family": "metals on semiconductors and insulators", "design": {"substrate": "Bi2Te3", "film": "Nb4AlC3", "fit": 1}, "method": "One abrupt interface between two stoichiometric slabs in vacuum, at 0 K, with the film strained to the substrate. Indices are on the axes of each space group's standard setting. Each crystal was relaxed beforehand in r²SCAN+rVV10 in VASP. The learned potential PET-MAD ranked its faces and endings, and with D3 chose the arrangement, and but for magnetic metals and some other magnets set the film's thinning and inner displacements and each slab's far face, which DFT holds as they are. r²SCAN+rVV10 in our DFT code (PAW, 480 eV, dipole correction) relaxed up to 6 Å on each side of the interface, and the same atoms of each slab alone, for up to three pairs of endings. The values are those of the pair with the highest work of separation less the cost of its two cuts, which is the potential's less what the bare slabs gain in DFT. Band edges are those of the unstrained bulk crystals in HSE06, plus any spin–orbit shift, lined up by the atoms' potentials in each slab's middle, and followed to the interface along any field there. The spin–orbit shifts of Bi₂Te₃ are HSE06's own, on that build. They're how far the whole zone's edges move, against the mean potential, when the coupling is turned on.", "check_against_measurements": {"summary": "The barriers were compared with published measurements on 249 pairs, whatever face was measured and with a pair's two barriers related by its measured gap, and were 0.45 eV off for electrons and 0.53 for holes (root mean square), with the largest misses on wide gaps. Their differences between two substrates under one metal beat predicting none, though for electrons only narrowly without the gaps of over 5 eV, but those between two metals on one substrate didn't: they were 0.44 eV off against 0.38, though 70% of those measured at 0.2 eV or more had the right sign. The works were compared with those of 62 pairs, mostly from liquid drops on ceramics or glass and then raised by 28% (the median by which the solid metals' calculated surface energies exceed their liquids' measured surface tensions), and were 0.76 J/m² too high on average, most of all on nitrides, SiC and diamond, and their differences were worse than predicting none (1.04 against 0.54 J/m²). The dipole is unchecked. Where two metals' barriers were calculated to differ by 0.65 eV or more, the measured difference was typically a third of that, so a ranking of metals is the calculation's, and may not hold in real contacts. The 25 electron barriers that were calculated at 0.6 eV or less, with 1.5 eV or more for holes, were 0.5 eV too low on average. About a fifth of the library was added after this comparison: most of its magnets, ordered alloys and semimetals, every crystal of over 24 atoms, and those with Pr, Nd or a noble gas. Eleven electron barriers with those metals, seven of them Cr's, were then 0.77 eV off, or 0.43 without Cr on BN, which was 2.2 eV too low. Three more were stopped unfinished.", "properties": {"electron barrier": {"bar": "missed, with an error in a change of substrate of 0.63 eV, against a bar of 0.40 and 1.31 for predicting no change", "least_change_taken_as_resolved": "0.65 eV"}, "hole barrier": {"bar": "missed, with an error in a change of substrate of 0.80 eV, against a bar of 0.40 and 1.71 for predicting no change", "least_change_taken_as_resolved": "0.8 eV"}}, "failed": {"a barrier's change between two metals on one substrate": "an error of 0.44 eV, against a bar of 0.40 and 0.38 for predicting no change", "work of separation": "an error in a change of 1.04 J/m², against a bar of 0.45 and 0.54 for predicting no change"}}, "known_limit": "Against measurements of liquid metals on crystals with a gap, this method's works of separation did worse than predicting no change. They are those of ideal, clean faces, and can be many times the measured ones, above all on diamond, SiC and nitrides. Our DFT code often warns that a k-mesh, which is shifted off Γ, lacks the crystal's symmetry. For 107 bulk crystals with that warning, the HSE06 gaps were within 0.1 eV of VASP's. Its effect on the slabs is untested.", "warnings": ["Nothing tests how far the two crystals would react in time, or whether this interface could be grown. Other faces, endings or oxygen contents can give very different values."], "caution": "Some of these results are doubtful; see the notes after them.", "substrate": {"formula": "Bi2Te3", "space_group": "R-3m", "lattice_lengths_A": [4.393, 4.393, 31.582], "face": "(0001)", "cells_in_the_ending": 1, "outer_planes_before_relaxing": "Te, Bi at 1.7 Å", "on_the_relaxed_bare_face": "each element's outermost atom lies at a depth of 0.0 Å for Te and 1.7 Å for Bi", "hse06_gap_eV": 0.08, "r2scan_rvv10_gap_without_spin_orbit_coupling_eV": 0.72, "spin_orbit_coupling_included": true, "bare_ionisation_energy_eV": 5.29, "bare_electron_affinity_eV": 5.21}, "film": {"formula": "Nb4AlC3", "space_group": "P6_3/mmc", "lattice_lengths_A": [3.135, 3.135, 24.262], "face": "(0001)", "cells_in_the_ending": 1, "outer_planes_before_relaxing": "Nb, C at 1.2 Å, Nb at 2.5 Å", "on_the_relaxed_bare_face": "each element's outermost atom lies at a depth of 0.0 Å for Nb, 1.1 Å for C and 9.6 Å for Al", "note": "The lattice lengths are the unstrained crystal's, and the bare levels the strained film's.", "bare_work_function_eV": 4.59}, "fit": "13 cells of Nb₄AlC₃(0001) on 7 of Bi₂Te₃(0001), with [52-70] along [41-50], in 117.0 Å² and 209 atoms; the film is strained by +2.8% and +2.8% in the plane and −2.2% along its normal", "values": {"electron_barrier_eV": null, "hole_barrier_eV": null, "work_of_separation_J_per_m2": 2.14, "shortest_distance_across_A": 2.78, "interface_dipole_eV": null}, "standard_errors": {"electron_barrier_eV": null, "hole_barrier_eV": null, "interface_dipole_eV": null}, "definitions": {"electron_barrier_eV": "The substrate's conduction edge less the Fermi level.", "hole_barrier_eV": "The Fermi level less the substrate's valence edge.", "work_of_separation_J_per_m2": "The energy to part the interface into two relaxed slabs, with the film still strained.", "shortest_distance_across_A": "The shortest distance between an atom of the substrate and one of the film.", "interface_dipole_eV": "How far joining raises the film's levels against the substrate's, from where a common vacuum level puts them.", "standard_errors": "Rough allowances for tied endings, a field in a slab, charge in r²SCAN's bands or a semimetal's gap on the k-mesh. They aren't statistical, and leave out the method's own error."}, "search": ["the learned potential PET-MAD, with D3's dispersion, relaxed 32 placings of 2 pairs of endings, and has a work of separation of 2.46 J/m² for this one", "Bi₂Te₃ ends, before relaxing and in one cell of its face, in Te, Bi at 1.7 Å", "Nb₄AlC₃ ends, before relaxing and in one cell of its face, in Nb, C at 1.2 Å, Nb at 2.5 Å"], "other_endings": null, "bonding": "shortest distance across 2.78 Å (Nb–Te, the film's atom first); contacts within 1.17 times their covalent radii and 0.7 Å of both atoms' shortest: Nb–Te 17.1 per nm² at 2.78–3.20 Å, Nb–Bi 5.1 per nm² at 2.96–3.08 Å", "structure": {"cell_A": [[-2.197, 11.414, 0.0], [-8.786, -7.609, 0.0], [0.0, 0.0, 53.76]], "symbols": "Te Bi Te Bi Te Te Bi Te Bi Te Te Bi Te Bi Te Te Bi Te Bi Te Te Bi Te Bi Te Te Bi Te Bi Te Te Bi Te Bi Te Te Bi Te Bi Te Te Bi Te Bi Te Te Bi Te Bi Te Te Bi Te Bi Te Te Bi Te Bi Te Te Bi Te Bi Te Te Bi Te Bi Te Te Bi Te Bi Te Te Bi Te Bi Te Te Bi Te Bi Te Te Bi Te Bi Te Te Bi Te Bi Te Te Bi Te Bi Te Te Bi Te Bi Te Al Nb C Nb C Nb C Nb Al Nb C Nb C Nb C Nb Al Nb C Nb C Nb C Nb Al Nb C Nb C Nb C Nb Al Nb C Nb C Nb C Nb Al Nb C Nb C Nb C Nb Al Nb C Nb C Nb C Nb Al Nb C Nb C Nb C Nb Al Nb C Nb C Nb C Nb Al Nb C Nb C Nb C Nb Al Nb C Nb C Nb C Nb Al Nb C Nb C Nb C Nb Al Nb C Nb C Nb C Nb", "substrate_atoms": 105, "positions_from_the_learned_potential_A": [[-6.58, -3.8, 6.52], [-4.39, -2.53, 8.23], [-6.59, -1.26, 10.29], [-6.59, -3.8, 12.33], [-4.39, -2.54, 14.05], [-6.59, -1.27, 17.06], [-4.39, -0.0, 18.78], [-4.39, -2.54, 20.82], [-6.59, -1.27, 22.86], [-4.39, -0.0, 24.57], [-4.39, -2.54, 27.59], [-6.59, -1.27, 29.31], [-6.65, -3.79, 31.34], [-5.39, -2.86, 35.27], [-7.83, -0.79, 35.46], [-8.78, 0.0, 6.52], [-6.58, 1.27, 8.23], [-8.78, 2.54, 10.29], [-8.79, 0.0, 12.33], [-6.59, 1.27, 14.05], [-8.79, 2.54, 17.06], [-6.59, 3.8, 18.78], [-6.59, 1.27, 20.82], [-8.79, 2.54, 22.86], [-6.59, 3.8, 24.57], [-6.59, 1.27, 27.59], [-8.79, 2.54, 29.31], [-8.86, -0.0, 31.43], [-6.69, 1.19, 33.17], [-8.83, 2.53, 35.32], [-4.39, 0.0, 6.52], [-2.19, 1.27, 8.23], [-4.39, 2.54, 10.29], [-4.39, 0.0, 12.33], [-2.2, 1.27, 14.05], [-4.39, 2.54, 17.06], [-2.2, 3.8, 18.78], [-2.2, 1.27, 20.82], [-4.39, 2.54, 22.86], [-2.2, 3.8, 24.57], [-2.2, 1.27, 27.59], [-4.39, 2.54, 29.31], [-4.42, -0.04, 31.53], [-2.36, 1.36, 33.23], [-4.66, 2.32, 35.37], [-6.58, 3.81, 6.52], [-4.39, 5.08, 8.23], [-6.59, 6.34, 10.29], [-6.59, 3.8, 12.33], [-4.39, 5.07, 14.05], [-6.59, 6.34, 17.06], [-4.39, 7.61, 18.78], [-4.39, 5.07, 20.82], [-6.59, 6.34, 22.86], [-4.39, 7.61, 24.57], [-4.39, 5.07, 27.59], [-6.59, 6.34, 29.31], [-6.52, 3.78, 31.42], [-4.16, 5.08, 33.11], [-6.35, 5.55, 35.41], [-10.98, 3.81, 6.52], [-8.78, 5.08, 8.23], [-8.78, -5.07, 10.29], [-8.79, -7.61, 12.33], [-8.79, 5.07, 14.05], [-8.79, -5.07, 17.06], [-6.59, -3.8, 18.78], [-8.79, 5.07, 20.82], [-8.79, -5.07, 22.86], [-6.59, -3.8, 24.57], [-8.79, 5.07, 27.59], [-8.79, -5.07, 29.31], [-8.79, -7.51, 31.42], [-8.66, 5.26, 33.07], [-8.54, -6.05, 35.47], [-2.19, 3.81, 6.52], [-8.78, -2.53, 8.23], [-2.19, 6.34, 10.29], [-2.2, 3.8, 12.33], [-8.79, -2.54, 14.05], [-2.2, 6.34, 17.06], [-8.79, -0.0, 18.78], [-8.79, -2.54, 20.82], [-2.2, 6.34, 22.86], [-8.79, -0.0, 24.57], [-8.79, -2.54, 27.59], [-2.2, 6.34, 29.31], [-2.17, 3.76, 31.28], [-1.4, 4.13, 35.21], [-2.78, 6.99, 35.47], [-4.39, 7.61, 6.52], [-2.19, 8.88, 8.23], [-2.19, -1.26, 10.29], [-4.39, 7.61, 12.33], [-2.2, 8.88, 14.05], [-2.2, -1.27, 17.06], [-0.0, -0.0, 18.78], [-2.2, 8.88, 20.82], [-2.2, -1.27, 22.86], [-0.0, -0.0, 24.57], [-2.2, 8.88, 27.59], [-2.2, -1.27, 29.31], [-4.43, 7.57, 31.5], [-2.18, 9.02, 33.25], [-2.14, -1.16, 35.4], [-7.05, -5.51, 47.24], [-8.58, -4.45, 45.07], [-6.89, -3.67, 43.93], [-7.06, -5.52, 42.65], [-8.6, -4.45, 41.35], [-6.89, -3.67, 40.1], [-7.05, -5.5, 38.78], [-8.59, -4.41, 37.71], [-7.89, 2.97, 47.24], [-9.42, 4.04, 45.07], [-7.73, 4.82, 43.93], [-7.9, 2.97, 42.65], [-9.43, 4.03, 41.34], [-7.74, 4.8, 40.05], [-7.89, 2.97, 38.73], [-9.41, 4.08, 37.65], [-6.03, 5.61, 47.24], [-7.56, 6.67, 45.07], [-5.87, 7.45, 43.93], [-6.04, 5.6, 42.65], [-7.55, 6.66, 41.35], [-5.83, 7.44, 40.04], [-6.08, 5.56, 38.78], [-7.56, 6.72, 37.7], [-6.54, 0.05, 47.24], [-8.07, 1.11, 45.07], [-6.38, 1.89, 43.93], [-6.55, 0.04, 42.65], [-8.09, 1.12, 41.35], [-6.41, 1.89, 40.06], [-6.53, 0.04, 38.79], [-8.04, 1.08, 37.63], [-4.68, 2.68, 47.24], [-6.21, 3.75, 45.07], [-4.52, 4.53, 43.93], [-4.69, 2.67, 42.65], [-6.2, 3.75, 41.35], [-4.52, 4.51, 40.02], [-4.71, 2.64, 38.78], [-6.19, 3.73, 37.59], [-2.82, 5.31, 47.24], [-4.35, 6.38, 45.07], [-2.66, 7.16, 43.93], [-2.83, 5.31, 42.65], [-4.32, 6.37, 41.34], [-2.63, 7.16, 39.98], [-2.85, 5.31, 38.68], [-4.45, 6.34, 37.62], [-5.19, -2.88, 47.24], [-6.72, -1.81, 45.07], [-5.03, -1.03, 43.93], [-5.2, -2.89, 42.65], [-6.72, -1.8, 41.36], [-5.0, -1.05, 40.09], [-5.18, -2.92, 38.86], [-6.66, -1.84, 37.75], [-3.33, -0.25, 47.24], [-4.86, 0.82, 45.07], [-3.17, 1.6, 43.93], [-3.34, -0.25, 42.65], [-4.85, 0.83, 41.35], [-3.14, 1.6, 40.03], [-3.32, -0.25, 38.74], [-4.86, 0.81, 37.7], [-1.47, 2.39, 47.24], [-3.0, 3.45, 45.07], [-1.31, 4.23, 43.93], [-1.48, 2.38, 42.65], [-3.0, 3.45, 41.34], [-1.33, 4.28, 40.05], [-1.48, 2.42, 38.74], [-3.02, 3.44, 37.62], [-8.4, -2.59, 47.24], [-9.93, -1.52, 45.07], [-8.24, -0.74, 43.93], [-8.41, -2.59, 42.65], [-9.94, -1.51, 41.35], [-8.26, -0.73, 40.06], [-8.4, -2.57, 38.8], [-9.87, -1.53, 37.58], [-4.17, 8.24, 47.24], [-3.51, -2.11, 45.07], [-1.82, -1.33, 43.93], [-4.18, 8.24, 42.65], [-3.48, -2.12, 41.35], [-1.8, -1.32, 40.02], [-4.19, 8.23, 38.68], [-3.58, -2.09, 37.64], [-2.32, 10.87, 47.24], [-1.65, 0.53, 45.07], [-8.74, -6.3, 43.93], [-2.32, 10.87, 42.65], [-1.65, 0.52, 41.34], [-8.75, -6.28, 40.06], [-2.31, 10.89, 38.69], [-1.6, 0.53, 37.6], [-9.75, 0.34, 47.24], [-2.49, 9.02, 45.07], [-9.59, 2.19, 43.93], [-9.76, 0.33, 42.65], [-2.49, 9.0, 41.32], [-9.61, 2.19, 39.99], [-9.76, 0.36, 38.66], [-2.56, 9.02, 37.54]], "relaxed_positions_A": [[-6.58, -3.8, 6.52], [-4.39, -2.53, 8.23], [-6.59, -1.26, 10.29], [-6.59, -3.8, 12.33], [-4.39, -2.54, 14.05], [-6.59, -1.27, 17.06], [-4.39, 0.0, 18.78], [-4.39, -2.54, 20.82], [-6.59, -1.27, 22.86], [-4.39, 0.0, 24.57], [-4.39, -2.54, 27.59], [-6.59, -1.27, 29.31], [-6.62, -3.79, 31.33], [-5.39, -2.75, 35.25], [-7.94, -0.83, 35.34], [-8.78, 0.0, 6.52], [-6.58, 1.27, 8.23], [-8.78, 2.54, 10.29], [-8.79, 0.0, 12.33], [-6.59, 1.27, 14.05], [-8.79, 2.54, 17.06], [-6.59, 3.8, 18.78], [-6.59, 1.27, 20.82], [-8.79, 2.54, 22.86], [-6.59, 3.8, 24.57], [-6.59, 1.27, 27.59], [-8.79, 2.54, 29.31], [-8.85, 0.03, 31.42], [-6.64, 1.1, 33.18], [-8.7, 2.59, 35.16], [-4.39, 0.0, 6.52], [-2.19, 1.27, 8.23], [-4.39, 2.54, 10.29], [-4.39, 0.0, 12.33], [-2.2, 1.27, 14.05], [-4.39, 2.54, 17.06], [-2.2, 3.8, 18.78], [-2.2, 1.27, 20.82], [-4.39, 2.54, 22.86], [-2.2, 3.8, 24.57], [-2.2, 1.27, 27.59], [-4.39, 2.54, 29.31], [-4.38, -0.07, 31.42], [-2.36, 1.32, 33.31], [-4.65, 2.36, 35.32], [-6.58, 3.81, 6.52], [-4.39, 5.08, 8.23], [-6.59, 6.34, 10.29], [-6.59, 3.8, 12.33], [-4.39, 5.07, 14.05], [-6.59, 6.34, 17.06], [-4.39, 7.61, 18.78], [-4.39, 5.07, 20.82], [-6.59, 6.34, 22.86], [-4.39, 7.61, 24.57], [-4.39, 5.07, 27.59], [-6.59, 6.34, 29.31], [-6.52, 3.75, 31.37], [-4.15, 5.12, 33.01], [-6.4, 5.57, 35.35], [-10.98, 3.81, 6.52], [-8.78, 5.08, 8.23], [-8.78, -5.07, 10.29], [-8.79, -7.61, 12.33], [-8.79, 5.07, 14.05], [-8.79, -5.07, 17.06], [-6.59, -3.8, 18.78], [-8.79, 5.07, 20.82], [-8.79, -5.07, 22.86], [-6.59, -3.8, 24.57], [-8.79, 5.07, 27.59], [-8.79, -5.07, 29.31], [-8.8, -7.56, 31.29], [-8.6, 5.23, 33.05], [-8.54, -5.99, 35.31], [-2.19, 3.81, 6.52], [-8.78, -2.53, 8.23], [-2.19, 6.34, 10.29], [-2.2, 3.8, 12.33], [-8.79, -2.54, 14.05], [-2.2, 6.34, 17.06], [-8.79, 0.0, 18.78], [-8.79, -2.54, 20.82], [-2.2, 6.34, 22.86], [-8.79, 0.0, 24.57], [-8.79, -2.54, 27.59], [-2.2, 6.34, 29.31], [-2.13, 3.78, 31.29], [-1.49, 4.16, 35.22], [-2.85, 7.02, 35.39], [-4.39, 7.61, 6.52], [-2.19, 8.88, 8.23], [-2.19, -1.26, 10.29], [-4.39, 7.61, 12.33], [-2.2, 8.88, 14.05], [-2.2, -1.27, 17.06], [0.0, 0.0, 18.78], [-2.2, 8.88, 20.82], [-2.2, -1.27, 22.86], [0.0, 0.0, 24.57], [-2.2, 8.88, 27.59], [-2.2, -1.27, 29.31], [-4.39, 7.61, 31.47], [-2.17, 9.14, 33.35], [-2.23, -1.11, 35.31], [-7.13, -5.5, 47.22], [-8.66, -4.44, 45.06], [-6.97, -3.66, 43.92], [-7.14, -5.51, 42.64], [-8.67, -4.44, 41.34], [-6.98, -3.68, 40.03], [-7.13, -5.51, 38.72], [-8.67, -4.44, 37.65], [-7.97, 2.98, 47.22], [-9.5, 4.05, 45.06], [-7.81, 4.83, 43.92], [-7.98, 2.98, 42.64], [-9.51, 4.04, 41.33], [-7.83, 4.83, 40.0], [-7.97, 2.98, 38.7], [-9.51, 4.06, 37.59], [-6.12, 5.62, 47.22], [-7.64, 6.68, 45.06], [-5.95, 7.46, 43.92], [-6.12, 5.61, 42.64], [-7.64, 6.68, 41.33], [-5.94, 7.46, 40.0], [-6.13, 5.59, 38.75], [-7.64, 6.72, 37.61], [-6.62, 0.06, 47.22], [-8.15, 1.12, 45.06], [-6.46, 1.9, 43.92], [-6.63, 0.05, 42.64], [-8.16, 1.12, 41.33], [-6.49, 1.88, 40.0], [-6.62, 0.06, 38.74], [-8.15, 1.08, 37.57], [-4.76, 2.69, 47.22], [-6.29, 3.76, 45.06], [-4.6, 4.54, 43.92], [-4.77, 2.68, 42.64], [-6.3, 3.76, 41.33], [-4.62, 4.51, 40.0], [-4.8, 2.67, 38.75], [-6.3, 3.76, 37.55], [-2.9, 5.32, 47.22], [-4.43, 6.39, 45.06], [-2.74, 7.17, 43.92], [-2.91, 5.32, 42.64], [-4.43, 6.39, 41.33], [-2.74, 7.16, 39.99], [-2.94, 5.31, 38.71], [-4.46, 6.39, 37.6], [-5.27, -2.87, 47.22], [-6.8, -1.8, 45.06], [-5.11, -1.02, 43.92], [-5.28, -2.88, 42.64], [-6.81, -1.8, 41.34], [-5.11, -1.02, 40.02], [-5.26, -2.88, 38.78], [-6.8, -1.81, 37.68], [-3.41, -0.24, 47.22], [-4.94, 0.83, 45.06], [-3.25, 1.61, 43.92], [-3.42, -0.24, 42.64], [-4.95, 0.84, 41.34], [-3.24, 1.6, 40.0], [-3.42, -0.22, 38.75], [-4.95, 0.84, 37.63], [-1.55, 2.4, 47.22], [-3.08, 3.46, 45.06], [-1.39, 4.24, 43.92], [-1.56, 2.39, 42.64], [-3.09, 3.46, 41.34], [-1.41, 4.27, 40.0], [-1.57, 2.4, 38.73], [-3.09, 3.45, 37.61], [-8.48, -2.58, 47.22], [-10.01, -1.51, 45.06], [-8.32, -0.73, 43.92], [-8.49, -2.58, 42.64], [-10.02, -1.51, 41.33], [-8.32, -0.74, 40.01], [-8.5, -2.59, 38.76], [-10.02, -1.52, 37.58], [-4.26, 8.25, 47.22], [-3.59, -2.1, 45.06], [-1.9, -1.32, 43.92], [-4.26, 8.25, 42.64], [-3.58, -2.09, 41.33], [-1.9, -1.32, 40.01], [-4.26, 8.24, 38.73], [-3.58, -2.05, 37.62], [-2.4, 10.88, 47.22], [-1.73, 0.54, 45.06], [-8.83, -6.29, 43.92], [-2.41, 10.88, 42.64], [-1.73, 0.53, 41.33], [-8.84, -6.28, 40.01], [-2.4, 10.89, 38.69], [-1.71, 0.51, 37.59], [-9.83, 0.35, 47.22], [-2.58, 9.03, 45.06], [-9.67, 2.2, 43.92], [-9.84, 0.34, 42.64], [-2.57, 9.02, 41.32], [-9.69, 2.21, 39.97], [-9.85, 0.36, 38.69], [-2.64, 9.0, 37.58]], "largest_force_eV_per_A": 0.051}, "notes_on_the_results": {"warnings": ["Spin–orbit coupling may close or invert Bi₂Te₃'s gap, so its edges may be out by a few tenths of an eV.", "The Fermi level has reached r²SCAN's own conduction band, whose carriers hold it back, so the barriers are less sure. The edges are read just behind the relaxed atoms.", "The joined cell has rearranged, moving an atom of Bi in Bi₂Te₃ by 2.5 Å, and another search could end elsewhere.", "The crystals have begun to react or mix, and the values include that. These atoms have lost at least half of their shortest bonds to their own crystal, and are bonded to the other: 1 Bi of Bi₂Te₃ (from Te to Nb).", "The comparison with measurements had no search of the whole zone, and took every spin–orbit shift from r²SCAN, so it doesn't test how the edges of Bi₂Te₃ are found here."], "why_null": "Values of electron_barrier_eV, hole_barrier_eV, interface_dipole_eV and other_endings that aren't known to be sound are left out."}, "run_times": ["structure search with the learned potential PET-MAD and D3 (209 atoms): 230 s on 16 vCPUs (Intel Xeon).", "r²SCAN+rVV10 potentials and edges of a bulk crystal in our DFT code (5 atoms): 7 s on 16 vCPUs (AMD EPYC).", "HSE06 band edges of a bulk crystal in our DFT code (5 atoms): 10 s on 16 vCPUs (AMD EPYC).", "r²SCAN+rVV10 relaxation of a slab in our DFT code, 6 runs (104 to 209 atoms): 57 to 3,650 s each on 16 vCPUs (AMD EPYC, Intel Xeon).", "r²SCAN+rVV10 single point of a slab in our DFT code, 2 runs (209 atoms): 492 to 897 s each on 60 vCPUs (Intel Xeon).", "r²SCAN+rVV10 single point of a slab in our DFT code, 3 runs (104 to 105 atoms): 36 to 331 s each on 16 vCPUs (AMD EPYC).", "HSE06 band edges of Bi₂Te₃, at listed points and over the zone, in our DFT code (5 atoms): 14 s on 16 vCPUs (AMD EPYC).", "HSE06 band edges of Bi₂Te₃ over the zone, without and with spin–orbit coupling, each started from r²SCAN, in our DFT code (5 atoms): 174 s on 16 vCPUs (Intel Xeon)."]}